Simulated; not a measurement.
{"title": "Ordered monolayers of R–SO₃H (R = octyl) on bare Ir(111)", "method": "Plane-wave PAW DFT in VASP 6.6.1, at 0 K with no vibrations. rev-vdW-DF2 relaxed the structures, and r²SCAN+rVV10, optB88-vdW and BEEF-vdW are single points on those. The three vdW-DFs use VASP's recommended PAW datasets at 500 eV, and r²SCAN+rVV10 harder ones at 600 eV. The single points have real-space projectors, a dipole correction and on a metal a finer mesh of k-points than the relaxations. Smearing is Gaussian, of 0.15 eV on a metal and otherwise 0.03, and energies are extrapolated to none. At each density, rigid molecules with extended chains were packed from random starts, the learned potential PET-MAD-S with D3 relaxed and varied the best of those, and DFT relaxed the lowest few. The free molecule is the lowest of up to four conformers, with its chain extended.", "known_errors": "This kind of calculation missed our marks against measured monolayers, each of which was compared at its measured density, or else at the one with the lowest energy per molecule. For 33 layers the change of work function was off by 0.5 to 0.6 eV (69 to 87%, by the functional), mostly too negative, which is about as poor as guessing one value. Only 8 of those were measured from a clean face, and there rev-vdW-DF2 was off by 0.4 eV (56%). The tilts of 22 were off by 23° (109%), mostly too large. The thicknesses of 13 were off by 18%, and the densities of 18 by 19%, both mostly too small. The energies are unchecked. A second, harder search of 55 random layers found a packing over 0.1 eV lower for 3 of them, by up to 0.3 eV (16%). It moved their changes of work function, which depend strongly on the packing, by about 0.14 eV (12%) on average, and by up to 1.6 eV. Finer k-points moved 16 layers' energies by at most 0.02 eV (0.3% on average). The layer is a perfect crystal with at most three molecules in its cell, on a flat face. So small a cell can space the heads unevenly, which overstates a layer's crowding. A real layer has disordered chains, domains and pinholes, and may rebuild the face, as thiolates do on Cu, Ag and Au by binding adatoms. The search started from the stated form of the head, with acidic protons free to move, so another form may be lower. No barrier to forming the layer, or to its falling apart, was calculated. The energies leave out the entropy that a gas loses on binding, and any solvent, so they don't by themselves say which density forms. ", "face": {"name": "bare Ir(111)", "made": "The slab was cut from the bulk crystal, with 4 atomic layers. The lowest 2 are held at the bulk's places. It keeps the lattice constants of r²SCAN+rVV10, and was relaxed again in each layer's own cell."}, "molecule": {"formula": "C₈H₁₈O₃S", "smiles": "OS(=O)(=O)CCCCCCCC", "R": "octyl"}, "equation": "R–SO₃H → RSO₃* + ½ H₂", "notation": "* marks what is on the face, and a negative energy is downhill from the clean face and the gas. A tilt is from the face's normal, and the thickness runs from the clean face's highest atom to each molecule's highest, both other than H, and is averaged over the cell's molecules. The change of work function is that of the vacuum level over the face, against that under the slab.", "layers": [{"molecules_per_nm²": 5.24, "area_per_molecule_Å²": 19.1, "molecules_in_the_cell": 1, "k_points": "10×10", "energy_of_the_equation_per_molecule_eV": {"rev-vdW-DF2": -1.38, "r²SCAN+rVV10": -1.72, "optB88-vdW": -1.73}, "energy_per_area_in_rev-vdW-DF2_eV_per_nm²": -7.2, "change_of_work_function_eV": {"rev-vdW-DF2": -3.57, "r²SCAN+rVV10": -3.56, "optB88-vdW": -3.51, "BEEF-vdW": -3.37}, "work_function_of_the_clean_slab_eV": {"rev-vdW-DF2": 5.79, "r²SCAN+rVV10": 5.64, "optB88-vdW": 5.77, "BEEF-vdW": 5.72}, "tilt_of_each_tail_degrees": [30], "thickness_Å": 12.0, "gauche_bonds_within_the_cell's_tails": 0, "each_molecule's_bonds_to_the_face_Å": ["O–Ir 2.21, O–Ir 2.21, O–Ir 2.38"], "packings_relaxed_with_the_potential": 58, "DFT's_other_packings_above_it_eV_per_molecule": [0.01, 0.12]}, {"molecules_per_nm²": 4.49, "area_per_molecule_Å²": 22.3, "molecules_in_the_cell": 2, "k_points": "5×9", "energy_of_the_equation_per_molecule_eV": {"rev-vdW-DF2": -1.52, "r²SCAN+rVV10": -1.79, "optB88-vdW": -1.88}, "energy_per_area_in_rev-vdW-DF2_eV_per_nm²": -6.8, "change_of_work_function_eV": {"rev-vdW-DF2": -1.98, "r²SCAN+rVV10": -1.94, "optB88-vdW": -1.92, "BEEF-vdW": -1.78}, "work_function_of_the_clean_slab_eV": {"rev-vdW-DF2": 5.79, "r²SCAN+rVV10": 5.64, "optB88-vdW": 5.77, "BEEF-vdW": 5.72}, "tilt_of_each_tail_degrees": [40, 35], "thickness_Å": 11.2, "gauche_bonds_within_the_cell's_tails": 0, "each_molecule's_bonds_to_the_face_Å": ["O–Ir 2.11, O–Ir 2.24, O–Ir 2.52", "O–Ir 2.12, O–Ir 2.19"], "packings_relaxed_with_the_potential": 80, "DFT's_other_packings_above_it_eV_per_molecule": [0.05, 0.05]}, {"molecules_per_nm²": 3.93, "area_per_molecule_Å²": 25.5, "molecules_in_the_cell": 1, "k_points": "8×9", "energy_of_the_equation_per_molecule_eV": {"rev-vdW-DF2": -1.54, "r²SCAN+rVV10": -1.76, "optB88-vdW": -1.91}, "energy_per_area_in_rev-vdW-DF2_eV_per_nm²": -6.1, "change_of_work_function_eV": {"rev-vdW-DF2": -0.39, "r²SCAN+rVV10": -0.32, "optB88-vdW": -0.33, "BEEF-vdW": -0.21}, "work_function_of_the_clean_slab_eV": {"rev-vdW-DF2": 5.78, "r²SCAN+rVV10": 5.64, "optB88-vdW": 5.77, "BEEF-vdW": 5.71}, "tilt_of_each_tail_degrees": [43], "thickness_Å": 10.4, "gauche_bonds_within_the_cell's_tails": 0, "each_molecule's_bonds_to_the_face_Å": ["O–Ir 2.13, O–Ir 2.15"], "packings_relaxed_with_the_potential": 76, "DFT's_other_packings_above_it_eV_per_molecule": [0.06, 0.13]}], "between_the_densities": {"molecules_per_nm²_with_the_lowest_energy_per_molecule": {"rev-vdW-DF2": 3.93, "r²SCAN+rVV10": 4.49, "optB88-vdW": 3.93, "BEEF-vdW": 3.93}, "one_density_is_within_0.05_eV_of_the_lowest_in_every_method": true, "energy_of_each_added_molecule_eV": {"from 3.93 to 4.49 per nm²": {"rev-vdW-DF2": -1.3, "r²SCAN+rVV10": -1.9, "optB88-vdW": -1.7, "BEEF-vdW": -0.7}, "from 4.49 to 5.24 per nm²": {"rev-vdW-DF2": -0.6, "r²SCAN+rVV10": -1.3, "optB88-vdW": -0.8, "BEEF-vdW": 1.4}}, "note": "An added molecule's energy is a small difference between two layers, which magnifies their errors several times."}, "structure_of_one_layer": {"molecules_per_nm²": 4.49, "cell_Å": [[-9.488, -2.348, 0.0], [0.0, -4.695, 0.0], [0.0, 0.0, 36.0]], "atoms_Å": ["Ir -2.71 -3.13 1.00 held", "Ir -1.36 -3.91 3.21 held", "Ir 0.00 -4.70 5.45", "Ir -8.15 -3.14 7.66", "Ir 0.00 -3.13 1.00 held", "Ir -8.13 -6.26 3.21 held", "Ir -6.78 -2.34 5.43", "Ir -5.40 -3.14 7.61", "Ir -1.36 -0.78 1.00 held", "Ir 0.00 -1.57 3.21 held", "Ir -8.13 -4.69 5.43", "Ir -6.78 -5.47 7.63", "Ir -6.78 -5.48 1.00 held", "Ir -5.42 -1.57 3.21 held", "Ir -4.07 -2.35 5.43", "Ir -2.71 -3.13 7.64", "Ir -8.13 -3.13 1.00 held", "Ir -6.78 -3.91 3.21 held", "Ir -5.43 -4.69 5.43", "Ir -4.07 -5.48 7.57", "Ir -5.42 -3.13 1.00 held", "Ir -4.07 -3.91 3.21 held", "Ir -2.71 -4.70 5.42", "Ir -1.35 -0.77 7.67", "Ir -4.07 -5.48 1.00 held", "Ir -2.71 -1.57 3.21 held", "Ir -1.37 -2.34 5.45", "Ir 0.01 -3.12 7.59", "O -7.97 -3.16 9.89", "S -6.70 -2.51 10.33", "O -5.48 -3.15 9.73", "O -6.72 -1.05 10.14", "C -6.46 -2.94 12.04", "C -5.26 -2.22 12.66", "C -4.78 -2.93 13.92", "C -3.68 -2.15 14.65", "C -3.10 -2.92 15.84", "C -2.12 -2.11 16.69", "C -1.52 -2.91 17.85", "C -0.56 -2.09 18.71", "H -7.41 -2.73 12.56", "H -6.31 -4.03 11.99", "H -5.54 -1.17 12.89", "H -4.44 -2.17 11.92", "H -4.39 -3.92 13.63", "H -5.62 -3.10 14.61", "H -4.09 -1.19 15.01", "H -2.88 -1.89 13.94", "H -2.60 -3.84 15.47", "H -3.93 -3.28 16.48", "H -1.30 -1.73 16.04", "H -2.63 -1.21 17.08", "H -2.34 -3.30 18.48", "H -1.00 -3.79 17.45", "H -0.12 -2.69 19.52", "H 0.27 -1.68 18.10", "H -1.08 -1.23 19.17", "O -2.75 -3.21 9.76", "S -2.14 -4.26 10.64", "O -3.09 -4.83 11.58", "O -1.40 -5.30 9.85", "C -0.92 -3.35 11.59", "C -0.47 -4.12 12.82", "C 0.49 -3.29 13.69", "C 0.97 -4.04 14.93", "C 1.96 -3.23 15.77", "C 2.50 -3.99 16.99", "C 3.51 -3.18 17.80", "C 4.11 -3.97 18.97", "H -0.10 -3.11 10.89", "H -1.44 -2.41 11.85", "H 0.02 -5.06 12.51", "H -1.35 -4.40 13.42", "H -0.02 -2.36 13.99", "H 1.36 -2.98 13.08", "H 1.44 -4.99 14.64", "H 0.09 -4.32 15.55", "H 1.48 -2.29 16.10", "H 2.81 -2.93 15.13", "H 1.65 -4.28 17.64", "H 2.97 -4.93 16.65", "H 4.32 -2.84 17.13", "H 3.02 -2.26 18.18", "H 4.82 -3.36 19.54", "H 3.32 -4.31 19.66", "H 4.65 -4.86 18.60"]}, "run_times": ["rev-vdW-DF2 relaxation of a molecule in VASP, with the learned potential PET-MAD-S choosing the steps, 2 runs (30 atoms): 287 to 395 s each on 32 vCPUs (AMD EPYC).", "single points of a molecule in VASP, in rev-vdW-DF2, optB88-vdW, BEEF-vdW (30 atoms): 355 s on 32 vCPUs (AMD EPYC).", "single points of a molecule in VASP, in r²SCAN+rVV10 (30 atoms): 346 s on 32 vCPUs (AMD EPYC).", "rev-vdW-DF2 relaxation of a molecule in VASP, with the learned potential PET-MAD-S choosing the steps (2 atoms): 160 s on 8 vCPUs (AMD EPYC).", "single points of a molecule in VASP, in rev-vdW-DF2, optB88-vdW, BEEF-vdW (2 atoms): 206 s on 8 vCPUs (AMD EPYC).", "single points of a molecule in VASP, in r²SCAN+rVV10 (2 atoms): 183 s on 8 vCPUs (AMD EPYC).", "search over packings with the learned potential PET-MAD-S and D3, 2 runs (41 to 45 atoms): 161 to 194 s each on 16 vCPUs (AMD EPYC).", "rev-vdW-DF2 relaxation in VASP, with the learned potential PET-MAD-S choosing the steps, 13 runs (12 to 45 atoms): 365 to 2,130 s each on 16 vCPUs (AMD EPYC, Intel Xeon).", "single points in VASP, in rev-vdW-DF2, optB88-vdW, BEEF-vdW, 7 runs (12 to 45 atoms): 1,038 to 2,884 s each on 16 vCPUs (AMD EPYC, Intel Xeon).", "single points in VASP, in r²SCAN+rVV10, 6 runs (12 to 86 atoms): 1,430 to 7,044 s each on 32 vCPUs (AMD EPYC).", "single points in VASP, in rev-vdW-DF2, with spin, 2 runs (41 to 45 atoms): 805 to 857 s each on 16 vCPUs (AMD EPYC).", "search over packings with the learned potential PET-MAD-S and D3 (86 atoms): 496 s on 32 vCPUs (Intel Xeon).", "rev-vdW-DF2 relaxation in VASP, with the learned potential PET-MAD-S choosing the steps, 3 runs (86 atoms): 3,149 to 3,773 s each on 32 vCPUs (AMD EPYC, Intel Xeon).", "single points in VASP, in rev-vdW-DF2, optB88-vdW, BEEF-vdW (86 atoms): 3,766 s on 32 vCPUs (Intel Xeon).", "single points in VASP, in rev-vdW-DF2, with spin (86 atoms): 1,148 s on 32 vCPUs (AMD EPYC)."]}